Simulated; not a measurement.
{"formula": "RbSe6", "space_group": "C2/c", "property": "Bader charges", "method": {"name": "r²SCAN+rVV10, with Bader's analysis of the density", "program": "our DFT code", "known_error": "In our tests on over 100 crystals, our DFT code's and VASP's mean charges of an element differed by 0.01 e in the median, and by about 0.3 e at most, in perchlorates, where our DFT code's match a calculation with all the electrons."}, "notes": ["Sites are numbered by element in the order of the structure's list, and are given only where an element's atoms differ by 0.05 e or more.", "A Bader charge is not an oxidation state: in a salt it's usually smaller, and in an alloy it also counts how the atoms share the space.", "Our own script averages the atoms' charges, and gives any maximum of the density on a bond between two like atoms of a non-metal or metalloid to those atoms.", "Electrons between the atoms, as in an electride, count as an atom's unless the density has a maximum there."], "structure": {"cell": {"a": 10.562, "b": 7.043, "c": 11.193, "beta": 105.19}, "sites": [["Rb", "4e", 0, 0.1768, 0.25], ["Se", "8f", 0.0973, 0.198, 0.5844], ["Se", "8f", 0.1898, 0.5025, 0.6115], ["Se", "8f", 0.2274, 0.4811, 0.8737]], "relaxed_in": "r²SCAN+rVV10", "starting_structure": "a guess, made by putting other elements into another crystal's structure, and relaxing or resizing it with learned potentials"}, "values": {"mean_charges_e": {"Rb": 0.81, "Se": -0.13}, "charges_of_unlike_sites_e": {"Se1": -0.08, "Se2": -0.15, "Se3": -0.17}, "mean_basin_volumes_Å3": {"Rb": 25.4, "Se": 29.2}}, "ground_state": {"method": "r²SCAN+rVV10", "program": "our DFT code", "energy_above_hull_meV_per_atom": 20, "magnetic_order": "none"}, "run_times": {"this_property": ["Our DFT code, r²SCAN+rVV10 single point with Bader charges (14 atoms, 256 k-points): 47 s on 16 vCPUs (Intel Xeon)."]}}